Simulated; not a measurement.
{"formula": "Ag3SiP7", "space_group": "P2_1/m", "property": "elastic stiffness", "method": {"name": "r²SCAN, from the stresses under strains of about 1% with the atoms relaxed, at 0 K", "program": "dft", "known_error": "In our tests of r²SCAN on semiconductors and insulators without moments, the bulk modulus was typically 6% from the measured one (167 crystals), and the shear modulus 4%, mostly too high (57)."}, "notes": ["The constants are the independent ones, in Voigt's notation, with x along a and y in the plane of a and b.", "The first three moduli are a polycrystal's, as Hill's means of Reuss's and Voigt's bounds, and they give the sound speeds and the Debye temperature. The hydrostatic bulk modulus is a single crystal's, in the limit of zero pressure. The minimum conductivity is Cahill's estimate of what vibrations alone would carry in the same solid fully disordered, at high temperature, and isn't the crystal's.", "An elastically stable crystal can still have unstable vibrations."], "structure": {"cell": {"a": 6.213, "b": 10.989, "c": 6.318, "beta": 106.93}, "sites": [["Ag", "2e", 0.0775, 0.25, 0.31], ["Ag", "4f", 0.3046, 0.6161, 0.6961], ["Si", "2e", 0.6932, 0.25, 0.9455], ["P", "2e", 0.3041, 0.25, 0.731], ["P", "4f", 0.1704, 0.0816, 0.8356], ["P", "4f", 0.1992, 0.6031, 0.2779], ["P", "4f", 0.2837, 0.0806, 0.1957]], "relaxed_in": "r²SCAN", "starting_structure": "a guess, made by putting other elements into another crystal's structure, and relaxing or resizing it with learned potentials"}, "values": {"bulk_modulus_GPa": 80.0, "shear_modulus_GPa": 39.9, "young_modulus_GPa": 103, "poisson_ratio": 0.29, "elastically_stable": true, "elastic_constants_GPa": {"C11": 156, "C12": 58.1, "C13": 38.0, "C22": 153, "C23": 32.4, "C33": 155, "C44": 31.2, "C55": 25.0, "C66": 53.0, "C15": 13.1, "C25": -11.8, "C35": 3.2, "C46": -11.3}, "density_g_per_cm3": 4.58, "hydrostatic_bulk_modulus_GPa": 79.8, "bulk_modulus_bounds_GPa": [79.8, 80.2], "shear_modulus_bounds_GPa": [35.6, 44.2], "universal_anisotropy_index": 1.2, "bulk_over_shear_modulus": 2.0, "young_moduli_along_x_y_z_GPa": [118, 118, 143], "linear_compressibilities_along_x_y_z_per_TPa": [3.83, 4.03, 4.69], "longitudinal_sound_speed_km_per_s": 5.39, "transverse_sound_speed_km_per_s": 2.95, "mean_sound_speed_km_per_s": 3.29, "debye_temperature_K": 369, "minimum_lattice_thermal_conductivity_W_per_m_K": 0.89}, "ground_state": {"method": "r²SCAN", "program": "dft", "energy_above_hull_meV_per_atom": 23, "magnetic_order": "none"}, "notes_on_the_results": {"notes": ["The remaining notes are on the crystal's structure and ground state.", "At its size, the gap in r²SCAN is typically 20 to 40% too narrow, by our tests, and can be under half the real one."]}, "run_times": {"this_property": ["r²SCAN relaxation in a fixed cell for the elastic constants, 9 runs (22 atoms, 144 k-points): from 32 s (4 steps) to 83 s (6 steps) on 16 vCPUs (AMD EPYC), summing to 8.1 min."]}}